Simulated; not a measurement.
{"formula": "Ca5TaN5", "space_group": "Pbcm", "property": "phonon spectrum", "method": {"name": "harmonic phonons by finite displacements in r²SCAN", "program": "The DFT code for the forces and phonopy 4.13 for the interpolation, with our own scripts for the force constants and sums", "known_error": "In our tests of r²SCAN on insulators without moments, the highest optical frequency at Γ, without any longitudinal shift, was typically 1.3% from the measured one (91 crystals) and the entropy at 298 K 1.2% (62), with nine in ten within about 6 and 4%, but one soft polar mode was 30% too low."}, "notes": ["The force constants are from frozen waves at 8 distinct wavevectors, on a superlattice that is at least 12 Å across.", "The LO–TO splitting is from Born charges and ε∞ found by perturbation theory with r²SCAN.", "The optical frequencies at Γ are without the shift of the longitudinal modes.", "The sums over the modes are given whether or not the crystal survives to each temperature, and leave out anharmonicity and thermal expansion.", "An instability between the calculated wavevectors could be missed, as could a weak one to a uniform strain.", "The Debye temperature is that of a Debye spectrum with the same mean frequency, and can lie far from the usual one, which rests on the sound waves.", "The dispersion's lines are in the reciprocal axes of the conventional cell, and run from Γ up to the wave that doubles the primitive cell. A point with * is interpolated, which is least sure for the lowest branches, and can make a real mode imaginary. At ζ = 0 the longitudinal modes have their shift for that direction. Only the lowest and the highest modes are listed, and … stands for the rest.", "Wavevectors q are in the reciprocal axes of the conventional cell.", "The values leave out spin–orbit coupling.", "The remaining notes are on the crystal's structure and ground state.", "The gap in r²SCAN is typically 20 to 30% too narrow, by our tests."], "structure": {"cell": {"a": 6.134, "b": 16.931, "c": 6.88}, "sites": [["Ca", "4c", 0.0287, 0.25, 0], ["Ca", "4d", 0.177, 0.0806, 0.25], ["Ca", "4d", 0.4966, 0.2351, 0.25], ["Ca", "8e", 0.3099, 0.5798, 0.0059], ["Ta", "4d", 0.2601, 0.4066, 0.25], ["N", "4d", 0.0403, 0.9431, 0.25], ["N", "4d", 0.1517, 0.676, 0.25], ["N", "4d", 0.4635, 0.4935, 0.25], ["N", "8e", 0.3423, 0.1569, 0.5221]], "relaxed_in": "r²SCAN", "starting_structure": "a guess, made by putting other elements into another crystal's structure, and relaxing or resizing it with learned potentials"}, "values": {"has_imaginary_modes": false, "highest_frequency_cm-1": 830, "optical_frequencies_at_gamma_cm-1": [40, 59, 60, 71, 75, 110, 112, 120, 122, 122, 126, 128, 141, 141, 145, 148, 151, 153, 154, 155, 156, 160, 163, 164, 165, 165, 170, 173, 174, 177, 177, 179, 180, 188, 188, 194, 195, 204, 205, 206, 207, 210, 211, 213, 215, 224, 225, 226, 227, 230, 234, 237, 238, 239, 240, 240, 252, 254, 259, 266, 266, 266, 268, 275, 275, 278, 281, 283, 288, 294, 295, 298, 299, 299, 302, 304, 310, 314, 322, 324, 325, 338, 342, 343, 349, 351, 351, 351, 355, 357, 363, 365, 366, 372, 374, 389, 396, 396, 396, 411, 412, 414, 417, 421, 436, 438, 454, 458, 466, 467, 468, 472, 472, 617, 618, 655, 655, 655, 655, 668, 669, 682, 694, 701, 743, 823, 825, 829, 829], "highest_longitudinal_frequency_at_gamma_cm-1": 830, "frequencies_at_zone_boundary_cm-1": {"q = (0, 1/2, 0)": [24, 24, 34, 34, 62, 62, 70, 70, 95, 95, 124, 124, 128, 128, 135, 135, 145, 145, 147, 147, 158, 158, 158, 158, 161, 161, 164, 164, 171, 171, 174, 174, 175, 175, 183, 183, 194, 194, 199, 199, 206, 206, 207, 207, 211, 211, 211, 211, 217, 217, 228, 228, 230, 230, 238, 238, 239, 239, 249, 249, 257, 257, 268, 268, 270, 270, 272, 272, 284, 284, 287, 287, 289, 289, 299, 299, 304, 304, 307, 307, 317, 317, 325, 325, 342, 342, 351, 351, 353, 353, 355, 355, 361, 361, 368, 368, 372, 372, 392, 392, 399, 399, 415, 415, 416, 416, 442, 442, 448, 448, 467, 467, 470, 470, 478, 478, 617, 617, 655, 655, 655, 655, 668, 668, 698, 698, 741, 741, 824, 824, 830, 830], "q = (1/2, 0, 0)": [60, 67, 82, 84, 97, 103, 104, 105, 111, 116, 118, 122, 124, 124, 128, 130, 132, 135, 137, 138, 147, 150, 153, 158, 159, 162, 167, 168, 170, 172, 172, 173, 180, 181, 181, 184, 184, 186, 189, 190, 190, 194, 195, 199, 201, 202, 206, 210, 216, 216, 220, 222, 228, 238, 240, 246, 249, 252, 254, 254, 255, 258, 261, 262, 264, 265, 271, 272, 277, 282, 282, 282, 288, 290, 292, 294, 294, 302, 302, 304, 307, 313, 318, 327, 331, 334, 336, 336, 346, 350, 353, 354, 357, 361, 373, 374, 380, 389, 400, 401, 409, 410, 411, 413, 421, 424, 425, 434, 440, 440, 448, 459, 467, 472, 482, 490, 618, 618, 644, 654, 654, 671, 678, 705, 708, 711, 734, 748, 825, 826, 827, 828], "q = (1/2, 1/2, 0)": [69, 69, 74, 74, 103, 103, 108, 108, 116, 116, 116, 116, 122, 122, 129, 129, 132, 132, 136, 136, 152, 152, 154, 154, 164, 164, 166, 166, 172, 172, 174, 174, 176, 176, 184, 184, 185, 185, 188, 188, 194, 194, 196, 196, 201, 201, 205, 205, 213, 213, 229, 229, 239, 239, 244, 244, 245, 245, 251, 251, 259, 259, 260, 260, 264, 264, 272, 272, 276, 276, 285, 285, 288, 288, 292, 292, 301, 301, 304, 304, 309, 309, 321, 321, 331, 331, 342, 342, 345, 345, 352, 352, 355, 355, 382, 382, 390, 390, 390, 390, 403, 403, 419, 419, 425, 425, 432, 432, 436, 436, 449, 449, 477, 477, 483, 483, 618, 618, 653, 653, 654, 654, 698, 698, 707, 707, 743, 743, 825, 825, 828, 828], "q = (0, 0, 1/2)": [79, 79, 81, 81, 84, 84, 97, 97, 118, 118, 122, 122, 126, 126, 126, 126, 141, 141, 141, 141, 151, 151, 151, 151, 153, 153, 160, 160, 181, 181, 182, 182, 184, 184, 193, 193, 197, 197, 203, 203, 206, 206, 212, 212, 217, 217, 220, 220, 224, 224, 233, 233, 235, 235, 241, 241, 244, 244, 250, 250, 255, 255, 262, 262, 264, 264, 268, 268, 275, 275, 284, 284, 289, 289, 290, 290, 293, 293, 293, 293, 315, 315, 316, 316, 333, 333, 333, 333, 359, 359, 361, 361, 370, 370, 373, 373, 381, 381, 382, 382, 410, 410, 420, 420, 426, 426, 427, 427, 446, 446, 447, 447, 462, 462, 483, 483, 648, 648, 660, 660, 663, 663, 672, 672, 704, 704, 712, 712, 825, 825, 826, 826], "q = (0, 1/2, 1/2)": [80, 80, 80, 80, 89, 89, 89, 89, 123, 123, 123, 123, 126, 126, 126, 126, 137, 137, 137, 137, 152, 152, 152, 152, 161, 161, 161, 161, 176, 176, 176, 176, 190, 190, 190, 190, 201, 201, 201, 201, 206, 206, 206, 206, 221, 221, 221, 221, 229, 229, 229, 229, 238, 238, 238, 238, 248, 248, 248, 248, 260, 260, 260, 260, 264, 264, 264, 264, 278, 278, 278, 278, 291, 291, 291, 291, 293, 293, 293, 293, 315, 315, 315, 315, 333, 333, 333, 333, 360, 360, 360, 360, 373, 373, 373, 373, 381, 381, 381, 381, 416, 416, 416, 416, 425, 425, 425, 425, 447, 447, 447, 447, 473, 473, 473, 473, 656, 656, 656, 656, 665, 665, 665, 665, 709, 709, 709, 709, 826, 826, 826, 826], "q = (1/2, 0, 1/2)": [90, 90, 96, 96, 97, 97, 109, 109, 113, 113, 120, 120, 123, 123, 137, 137, 147, 147, 149, 149, 155, 155, 160, 160, 161, 161, 167, 167, 174, 174, 178, 178, 190, 190, 194, 194, 197, 197, 201, 201, 204, 204, 205, 205, 218, 218, 220, 220, 225, 225, 229, 229, 236, 236, 237, 237, 243, 243, 245, 245, 247, 247, 248, 248, 255, 255, 262, 262, 269, 269, 273, 273, 279, 279, 287, 287, 295, 295, 309, 309, 314, 314, 324, 324, 330, 330, 337, 337, 341, 341, 352, 352, 370, 370, 372, 372, 378, 378, 400, 400, 411, 411, 413, 413, 418, 418, 422, 422, 445, 445, 451, 451, 469, 469, 472, 472, 637, 637, 646, 646, 676, 676, 685, 685, 721, 721, 724, 724, 825, 825, 825, 825], "q = (1/2, 1/2, 1/2)": [90, 90, 90, 90, 104, 104, 104, 104, 119, 119, 119, 119, 131, 131, 131, 131, 148, 148, 148, 148, 155, 155, 155, 155, 165, 165, 165, 165, 176, 176, 176, 176, 191, 191, 191, 191, 198, 198, 198, 198, 207, 207, 207, 207, 220, 220, 220, 220, 229, 229, 229, 229, 235, 235, 235, 235, 242, 242, 242, 242, 248, 248, 248, 248, 258, 258, 258, 258, 272, 272, 272, 272, 284, 284, 284, 284, 302, 302, 302, 302, 319, 319, 319, 319, 333, 333, 333, 333, 345, 345, 345, 345, 370, 370, 370, 370, 391, 391, 391, 391, 412, 412, 412, 412, 421, 421, 421, 421, 447, 447, 447, 447, 471, 471, 471, 471, 641, 641, 641, 641, 681, 681, 681, 681, 722, 722, 722, 722, 825, 825, 825, 825]}, "dispersion_cm-1": {"(ζ, 0, 0)": {"ζ = 0": [0, 0, 0, 40, 59, 60, 71, 75, 110, 112, 120, 122, 122, 127, 128, 141, 141, "…", 752, 823, 825, 829, 830], "ζ = 1/4*": [37, 44, 72, 79, 84, 86, 92, 99, 110, 112, 115, 116, 122, 124, 126, "…", 750, 824, 825, 828, 829], "ζ = 1/2": [60, 67, 82, 84, 97, 103, 104, 105, 111, 116, 118, 122, 124, 124, 128, "…", 748, 825, 826, 827, 828]}, "(0, ζ, 0)": {"ζ = 0": [0, 0, 0, 40, 59, 60, 71, 75, 110, 112, 120, 122, 122, 127, 128, 141, 145, "…", 743, 823, 825, 829, 830], "ζ = 1/4*": [12, 17, 31, 36, 50, 63, 70, 83, 93, 105, 123, 124, 127, 127, 130, "…", 742, 823, 824, 829, 830], "ζ = 1/2": [24, 24, 34, 34, 62, 62, 70, 70, 95, 95, 124, 124, 128, 128, 135, 135, 145, 145, 147, 147, 158, 158, 158, 158, 161, 161, 165, 165, 171, 171, "…", 668, 668, 698, 698, 741, 741, 824, 824, 830, 830]}, "(0, 0, ζ)": {"ζ = 0": [0, 0, 0, 40, 59, 60, 71, 75, 110, 112, 120, 122, 125, 127, 128, 141, 141, "…", 743, 823, 825, 829, 829], "ζ = 1/4*": [42, 42, 59, 70, 75, 76, 81, 90, 112, 119, 124, 125, 126, 129, 132, "…", 735, 824, 825, 828, 828], "ζ = 1/2": [79, 79, 81, 81, 84, 84, 97, 97, 118, 118, 122, 122, 126, 126, 126, 126, 141, 141, 141, 141, 151, 151, 151, 151, 153, 153, 160, 160, 181, 181, "…", 672, 672, 704, 704, 712, 712, 825, 825, 826, 826]}}, "density_of_states": {"bin_width_cm-1": 50, "percent_of_modes": [0, 4, 11, 15, 14, 15, 9, 8, 8, 4, 0, 0, 2, 4, 3, 0, 3]}, "mean_frequency_cm-1": 313, "mean_frequency_by_element_cm-1": {"Ca": 216, "Ta": 188, "N": 435}, "debye_temperature_of_the_mean_frequency_K": 600, "widest_gap_cm-1": 123, "branch_groups": [{"branches": 116, "range_cm-1": [0, 494], "kinetic_energy_percent": {"Ca": 52, "N": 39}}, {"branches": 12, "range_cm-1": [617, 752], "kinetic_energy_percent": {"N": 92}}, {"branches": 4, "range_cm-1": [823, 830], "kinetic_energy_percent": {"N": 99}}], "zero_point_energy_meV_per_atom": 58.2, "vibrational_free_energy_meV_per_atom": {"50 K": 58, "100 K": 57, "200 K": 47, "298 K": 28, "600 K": -65, "1000 K": -246}, "vibrational_entropy_J_per_K_mol_atoms": {"50 K": 1.1, "100 K": 5.0, "200 K": 14.0, "298 K": 21.5, "600 K": 36.9, "1000 K": 49.2}, "isochoric_heat_capacity_J_per_K_mol_atoms": {"50 K": 2.8, "100 K": 9.1, "200 K": 16.8, "298 K": 20.3, "600 K": 23.5, "1000 K": 24.4}, "isochoric_specific_heat_at_298_K_J_per_g_K": 0.494, "mean_on_site_force_constant_N_per_m": {"Ca": 123, "Ta": 650, "N": 185}, "rms_displacement_along_one_axis_at_298_K_Å": {"Ca": 0.082, "Ta": 0.061, "N": 0.088}, "rms_displacement_along_one_axis_at_0_K_Å": {"Ca": 0.047, "Ta": 0.028, "N": 0.06}, "rms_displacement_by_axis_at_298_K_Å": {"Ca": {"a": 0.082, "b": 0.083, "c": 0.081}, "Ta": {"a": 0.063, "b": 0.06, "c": 0.06}, "N": {"a": 0.086, "b": 0.091, "c": 0.088}}}, "ground_state": {"method": "r²SCAN", "program": "dft", "energy_above_hull_meV_per_atom": 0, "magnetic_order": "none"}, "notes_on_the_results": {"notes": ["The zone's boundary is listed only where a wave doubles the cell. The softest mode there has 44% of its kinetic energy on Ca, 40% on Ta and 16% on N, and moves the atoms mostly along a."]}, "run_times": {"this_property": ["r²SCAN single point, 169 runs: from 30 s (44 atoms, 64 k-points) to 5.1 min (88 atoms, 32 k-points) on 16 vCPUs, summing to 7.5 h.", "r²SCAN DFPT permittivity and Born charges with their ground state (44 atoms, 24 k-points, further k-points of its own for the field's response): 2.5 min on 16 vCPUs (Intel Xeon).", "phonopy, phonon spectrum and thermal properties from given force constants (44 atoms): 21 s on 4 vCPUs (Intel Xeon).", "phonopy, phonon density of states from given force constants (44 atoms): 3 s on 4 vCPUs (Intel Xeon).", "phonopy, phonon dispersion from given force constants (44 atoms): 3 s on 4 vCPUs (Intel Xeon).", "Together these used 121 vCPU-hours."]}}